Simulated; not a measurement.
{"material": "C2/c BiVO₄(010) on Pca2₁ HfO₂(100)", "family": "junctions of semiconductors and insulators", "design": {"substrate": "HfO2 Pca2_1", "film": "BiVO4", "fit": 1}, "method": "One abrupt interface between two stoichiometric slabs in vacuum, at 0 K, with the film strained to the substrate. Indices are on the axes of each space group's standard setting. Each crystal was relaxed beforehand in r²SCAN+rVV10 in VASP. The learned potential PET-MAD ranked its faces and endings, and with D3 chose the arrangement, and but for magnetic metals and some other magnets set the film's thinning and inner displacements and each slab's far face, which DFT holds as they are. r²SCAN+rVV10 in our DFT code (PAW, 480 eV, dipole correction) relaxed up to 6 Å on each side of the interface, and the same atoms of each slab alone, for up to three pairs of endings. The values are those of the pair with the highest work of separation less the cost of its two cuts, which is the potential's less what the bare slabs gain in DFT. Band edges are those of the unstrained bulk crystals in HSE06, plus any spin–orbit shift from r²SCAN in VASP, lined up by the atoms' potentials in each slab's middle, and followed to the interface along any field there.", "check_against_measurements": {"summary": "The valence offsets were compared with published measurements on 103 pairs, whatever face was measured, and the conduction offsets on 40, many of them derived from measured gaps. They were 0.91 and 0.93 eV off (root mean square). Half of the valence offsets were within 0.38 eV, but 19 missed by over 1 eV, and the worst by 3.9 eV. Sorted afterwards, those with a face that is said to be made neutral by a partly filled plane, or with a warning of a field, did no better than predicting no change, and those with a gap of over 6 eV were about 1.2 eV off. The work and the dipole are unchecked. About a fifth of the library was added after this comparison: most of its magnets, ordered alloys and semimetals, every crystal of over 24 atoms, and those with Pr, Nd or a noble gas.", "properties": {"valence offset": {"bar": "missed, with a mean error in a change of 0.92 eV, against a bar of 0.35 and 1.76 for predicting no change", "least_change_taken_as_resolved": "0.95 eV"}, "conduction offset": {"bar": "missed, with a mean error in a change of 0.70 eV, against a bar of 0.35 and 1.42 for predicting no change", "least_change_taken_as_resolved": "0.95 eV"}}}, "warnings": ["Nothing tests how far the two crystals would react in time, or whether this interface could be grown. Other faces, endings or oxygen contents can give very different values."], "caution": "Some of these results are doubtful; see the notes after them.", "substrate": {"formula": "HfO2", "space_group": "Pca2_1", "lattice_lengths_A": [5.223, 5.015, 5.037], "face": "(100)", "cells_in_the_ending": 1, "outer_planes_before_relaxing": "O, O at 0.5 Å, Hf at 1.1 Å, Hf at 1.4 Å (the cut goes through a plane of O₂, and leaves it partly filled, with O)", "on_the_relaxed_bare_face": "each element's outermost atom lies at a depth of 0.0 Å for O and 0.9 Å for Hf", "hse06_gap_eV": 6.04, "r2scan_rvv10_gap_without_spin_orbit_coupling_eV": 4.95, "spin_orbit_coupling_included": true, "bare_ionisation_energy_eV": 8.79, "bare_electron_affinity_eV": 2.75}, "film": {"formula": "BiVO4", "space_group": "C2/c", "lattice_lengths_A": [7.231, 11.564, 5.11], "face": "(010)", "cells_in_the_ending": 1, "outer_planes_before_relaxing": "O₂, BiV at 0.9 Å, O₂ at 1.8 Å, O₂ at 2.9 Å", "on_the_relaxed_bare_face": "each element's outermost atom lies at a depth of 0.0 Å for O, 1.0 Å for V and 1.0 Å for Bi", "note": "The lattice lengths are the unstrained crystal's, and the bare levels the strained film's.", "hse06_gap_eV": 3.14, "r2scan_rvv10_gap_without_spin_orbit_coupling_eV": 2.34, "spin_orbit_coupling_included": true, "bare_ionisation_energy_eV": 7.93, "bare_electron_affinity_eV": 4.79}, "fit": "1 cell of BiVO₄(010) on 1 of HfO₂(100), with [001] along [010], in 25.3 Å² and 90 atoms; the film is strained by −1.6% and −1.9% in the plane and +2.0% along its normal", "values": {"valence_offset_eV": 0.67, "conduction_offset_eV": -2.23, "work_of_separation_J_per_m2": 2.35, "shortest_distance_across_A": 2.23, "interface_dipole_eV": -0.2, "alignment": "straddling (type I), with the lower conduction edge in BiVO₄ and the higher valence edge in BiVO₄"}, "standard_errors": {}, "definitions": {"valence_offset_eV": "The film's valence edge less the substrate's.", "conduction_offset_eV": "The film's conduction edge less the substrate's.", "work_of_separation_J_per_m2": "The energy to part the interface into two relaxed slabs, with the film still strained.", "shortest_distance_across_A": "The shortest distance between an atom of the substrate and one of the film.", "interface_dipole_eV": "How far joining raises the film's levels against the substrate's, from where a common vacuum level puts them."}, "search": ["the learned potential PET-MAD, with D3's dispersion, relaxed 32 placings of 2 pairs of endings, and has a work of separation of 2.25 J/m² for this one", "HfO₂ ends, before relaxing and in one cell of its face, in O, O at 0.5 Å, Hf at 1.1 Å, Hf at 1.4 Å (the cut goes through a plane of O₂, and leaves it partly filled, with O)", "BiVO₄ ends, before relaxing and in one cell of its face, in O₂, BiV at 0.9 Å, O₂ at 1.8 Å, O₂ at 2.9 Å"], "other_endings": ["in the same DFT with BiVO₄ ending in another arrangement of the same planes, which ranks 0.21 J/m² behind: valence offset +0.56 eV, conduction offset −2.35 eV, dipole −0.32 eV and work of separation 2.12 J/m², with a bare ionisation energy of 7.92 eV for BiVO₄ and Bi–O nearest across (its joined cell's furthest atom, of O, moved 0.53 Å)"], "bonding": "shortest distance across 2.23 Å (O–Hf, the film's atom first); contacts within 1.17 times their covalent radii and 0.7 Å of both atoms' shortest: O–Hf 11.9 per nm² at 2.23–2.32 Å, Bi–O 7.9 per nm² at 2.27–2.34 Å, V–O 4.0 per nm² at 2.55 Å", "structure": {"cell_A": [[5.015, 0.0, 0.0], [0.0, 5.037, 0.0], [0.0, 0.0, 56.0]], "symbols": "O O Hf Hf O O O O Hf Hf O O O O Hf Hf O O O O Hf Hf O O O O Hf Hf O O O O Hf Hf O O O O Hf Hf O O O O V Bi O O O O Bi V O O O O V Bi O O O O Bi V O O O O V Bi O O O O Bi V O O O O V Bi O O O O Bi V O O", "substrate_atoms": 42, "positions_from_the_learned_potential_A": [[0.01, 3.82, 7.46], [2.46, 1.13, 7.64], [1.2, 2.53, 8.39], [3.79, 4.99, 8.57], [2.72, 3.43, 9.26], [0.08, 1.29, 9.51], [0.11, 3.79, 10.04], [2.74, 0.84, 10.38], [3.82, 2.52, 10.98], [1.18, 5.01, 11.3], [2.18, 3.27, 11.88], [4.83, 1.26, 12.3], [4.82, 3.77, 12.6], [2.15, 0.69, 13.09], [1.17, 2.52, 13.61], [3.85, 0.0, 13.95], [2.87, 3.21, 14.47], [0.2, 1.26, 15.01], [0.2, 3.78, 15.17], [2.87, 0.69, 15.7], [3.85, 2.52, 16.22], [1.17, 0.0, 16.56], [2.15, 3.21, 17.08], [4.81, 1.26, 17.62], [4.81, 3.78, 17.78], [2.15, 0.69, 18.31], [1.17, 2.52, 18.83], [3.85, 0.0, 19.17], [2.87, 3.21, 19.69], [0.2, 1.26, 20.21], [0.2, 3.78, 20.42], [2.85, 0.72, 20.92], [3.85, 2.5, 21.46], [1.18, 5.03, 21.8], [2.19, 3.25, 22.35], [4.84, 1.24, 22.79], [4.84, 3.77, 23.08], [2.17, 0.73, 23.58], [1.18, 2.51, 24.11], [3.84, 5.01, 24.41], [2.82, 3.25, 25.05], [0.01, 1.38, 25.34], [2.36, 3.12, 48.54], [0.07, 1.64, 48.53], [1.22, 2.39, 47.59], [3.73, 4.91, 47.57], [0.43, 3.69, 46.68], [2.03, 1.09, 46.68], [4.47, 1.11, 45.7], [3.0, 3.68, 45.7], [1.22, 4.91, 44.77], [3.73, 2.39, 44.78], [2.49, 1.71, 43.83], [4.96, 3.06, 43.82], [5.0, 0.56, 42.73], [2.45, 4.21, 42.73], [3.73, 4.91, 41.8], [1.22, 2.39, 41.79], [3.03, 1.11, 40.85], [4.44, 3.67, 40.85], [1.93, 3.67, 39.77], [0.52, 1.12, 39.76], [3.73, 2.39, 38.82], [1.22, 4.91, 38.82], [4.96, 4.21, 37.88], [2.49, 0.56, 37.88], [2.49, 3.08, 36.83], [4.96, 1.69, 36.83], [1.22, 2.39, 35.9], [3.73, 4.91, 35.9], [0.52, 3.63, 34.95], [1.93, 1.16, 34.95], [4.43, 1.16, 33.87], [3.03, 3.63, 33.86], [1.22, 4.91, 32.92], [3.73, 2.39, 32.92], [2.45, 1.69, 31.99], [5.0, 3.08, 31.98], [4.99, 0.59, 30.97], [2.42, 4.19, 30.94], [3.73, 4.91, 30.04], [1.24, 2.38, 30.04], [3.05, 1.1, 29.09], [4.4, 3.64, 29.14], [1.85, 3.58, 27.87], [0.51, 0.89, 27.92], [3.83, 2.39, 26.96], [1.3, 4.85, 26.91], [0.28, 3.94, 25.73], [2.72, 0.58, 26.24]], "relaxed_positions_A": [[0.01, 3.82, 7.46], [2.46, 1.13, 7.64], [1.2, 2.53, 8.39], [3.79, 4.99, 8.57], [2.72, 3.43, 9.26], [0.08, 1.29, 9.51], [0.11, 3.79, 10.04], [2.74, 0.84, 10.38], [3.82, 2.52, 10.98], [1.18, 5.01, 11.3], [2.18, 3.27, 11.88], [4.83, 1.26, 12.3], [4.82, 3.77, 12.6], [2.15, 0.69, 13.09], [1.17, 2.52, 13.61], [3.85, 0.0, 13.95], [2.87, 3.21, 14.47], [0.2, 1.26, 15.01], [0.2, 3.78, 15.17], [2.87, 0.69, 15.7], [3.85, 2.52, 16.22], [1.17, 0.0, 16.56], [2.15, 3.21, 17.08], [4.81, 1.26, 17.62], [4.81, 3.78, 17.78], [2.15, 0.69, 18.31], [1.17, 2.52, 18.83], [3.85, 0.0, 19.17], [2.87, 3.21, 19.69], [0.2, 1.26, 20.21], [0.2, 3.78, 20.42], [2.86, 0.71, 20.93], [3.85, 2.52, 21.46], [1.18, 5.04, 21.79], [2.18, 3.24, 22.34], [4.83, 1.24, 22.79], [4.82, 3.77, 23.07], [2.16, 0.72, 23.58], [1.18, 2.52, 24.1], [3.84, 5.02, 24.4], [2.83, 3.23, 25.03], [0.03, 1.37, 25.34], [2.35, 3.13, 48.58], [0.06, 1.64, 48.56], [1.21, 2.39, 47.62], [3.72, 4.91, 47.6], [0.42, 3.7, 46.72], [2.02, 1.09, 46.71], [4.46, 1.11, 45.73], [2.99, 3.68, 45.73], [1.21, 4.91, 44.8], [3.72, 2.39, 44.82], [2.48, 1.71, 43.86], [4.95, 3.06, 43.86], [4.99, 0.56, 42.77], [2.44, 4.21, 42.76], [3.72, 4.91, 41.83], [1.21, 2.39, 41.83], [3.02, 1.11, 40.89], [4.43, 3.68, 40.88], [1.92, 3.68, 39.8], [0.51, 1.12, 39.79], [3.72, 2.39, 38.85], [1.21, 4.91, 38.85], [4.95, 4.21, 37.92], [2.48, 0.56, 37.91], [2.48, 3.08, 36.87], [4.95, 1.7, 36.86], [1.21, 2.39, 35.93], [3.72, 4.91, 35.93], [0.51, 3.63, 34.99], [1.92, 1.16, 34.98], [4.43, 1.16, 33.9], [3.02, 3.64, 33.89], [1.21, 4.91, 32.95], [3.72, 2.39, 32.95], [2.44, 1.7, 32.02], [4.99, 3.08, 32.01], [4.98, 0.6, 31.01], [2.4, 4.19, 30.97], [3.72, 4.91, 30.08], [1.23, 2.38, 30.06], [3.05, 1.09, 29.11], [4.4, 3.63, 29.19], [1.82, 3.55, 27.85], [0.51, 0.86, 27.91], [3.84, 2.38, 26.97], [1.3, 4.83, 26.89], [0.28, 3.94, 25.7], [2.75, 0.57, 26.25]], "largest_force_eV_per_A": 0.047}, "notes_on_the_results": {"known_limit": "Our DFT code often warns that a k-mesh, which is shifted off Γ, lacks the crystal's symmetry. For 107 bulk crystals with that warning, the HSE06 gaps were within 0.1 eV of VASP's. Its effect on the slabs is untested. C2/c BiVO₄'s gap here, which adds spin–orbit shifts from r²SCAN in VASP to HSE06's edges at a set of k-points, is probably wider than HSE06's own. ", "warnings": ["HfO₂'s bare levels, and so the dipole, are those of its partly filled plane, and may be far from a real surface's. So may the line-up, where the crystals hardly bond."]}, "run_times": ["structure search with the learned potential PET-MAD and D3 (90 atoms): 309 s on 16 vCPUs (AMD EPYC).", "r²SCAN+rVV10 potentials and edges of a bulk crystal in our DFT code, 2 runs (12 atoms): 7 to 10 s each on 16 vCPUs (AMD EPYC, Intel Xeon).", "HSE06 band edges of a bulk crystal in our DFT code, 2 runs (12 atoms): 11 to 14 s each on 16 vCPUs (AMD EPYC).", "r²SCAN+rVV10 relaxation of a slab in our DFT code, 5 runs (42 to 90 atoms): 35 to 243 s each on 16 vCPUs (AMD EPYC, Intel Xeon).", "r²SCAN+rVV10 single point of a slab in our DFT code, 5 runs (42 to 90 atoms): 19 to 106 s each on 16 vCPUs (AMD EPYC, Intel Xeon)."]}